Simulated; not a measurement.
{"property": "segregation of a dopant, solute or vacancy to a planar fault", "host": "InN", "host_structure": "wurtzite", "fault": "inversion domain boundary of the type IDB* on (1 0 -1 0)", "guest": "P on a site of N, neutral", "series": ["Guests on sites of N at the inversion domain boundary of the type IDB* on (1 0 -1 0) in wurtzite InN"], "definition": "A segregation energy is that of the cell with the guest at a site, less that with it at the reference, 8.2 Å from the fault's middle. A negative one means that the fault binds the guest. The two elements change places across the boundary, and one side is shifted by c/2, so that as built no like atoms bond. The record is for this charge alone, which needn't be the stable one.", "method": "r²SCAN, with plane waves and PAW, in a fixed periodic cell of 288 sites, in which the faults lie 18 Å apart and the guest 10.6 Å from its images. The learned potential PET-MAD, which knows no charge, relaxed 24 starts, with the guest or its neighbours pushed off each site. r²SCAN relaxed every atom, from each ideal site, shaken and without symmetry. The plane waves faded out smoothly about a cutoff of 510 eV, with Gaussian smearing of 0.01 eV, and energies are taken to zero width. The k-mesh was 2×2×1, shifted off Γ. The DFT code's search for lower electronic states ran on each final structure, and included magnetic ones. HSE06 and PBEsol repeated the main sites as single points on r²SCAN's structures, at 480 and 480 eV. The structures were scaled by 0.998 for PBEsol, which brings the pure host to that functional's own volume. There is no spin–orbit coupling, and no vibration or temperature. Neighbours are listed out to 2.64 Å, or to 1.22 times the nearest one's distance if that is more.", "known_errors": "No segregation energy has been checked against a measurement. Wider or longer cells moved ten guests' energies by 0.003 eV (3%) on average, and at most by 0.019. A search with about three times the starts, and harder shakes, changed one of 32 cases drawn at random by over 0.01 eV: an interstitial H, by 0.08. None of those guests had a lone pair.", "segregation_energy_on_the_site_nearest_the_fault's_middle_eV": {"r2SCAN": 0.112, "HSE06": 0.141, "PBEsol": 0.101}, "agreement": "The methods agree on the sign. They span 0.04, or 34% of their mean size.", "lowest_site_near_the_fault": {"height_ang": -4.13, "segregation_energy_eV": {"r2SCAN": -0.008, "HSE06": -0.01, "PBEsol": -0.006}}, "sites": [{"height_ang": -1.08, "segregation_energy_eV": {"r2SCAN": 0.112, "HSE06": 0.141, "PBEsol": 0.101}, "r2SCAN": {"without_the_guest": {"neighbours_ang": "2 In at 2.141, 1 In at 2.161, 1 In at 2.207", "bader_charge_e": -1.56}, "neighbours_ang": "2 In at 2.416, 1 In at 2.437, 1 In at 2.522", "move_off_the_site_ang": 0.2, "bader_charge_e": -1.14, "gap_on_a_mesh_that_misses_the_band_edges_eV": 1.27}}, {"height_ang": -2.08, "segregation_energy_eV": {"r2SCAN": 0.073, "HSE06": 0.079, "PBEsol": 0.072}, "r2SCAN": {"without_the_guest": {"neighbours_ang": "2 In at 2.145, 2 In at 2.166", "bader_charge_e": -1.55}, "neighbours_ang": "2 In at 2.417, 2 In at 2.447", "move_off_the_site_ang": 0.04, "bader_charge_e": -1.08, "gap_on_a_mesh_that_misses_the_band_edges_eV": 1.3}}, {"height_ang": -4.13, "segregation_energy_eV": {"r2SCAN": -0.008, "HSE06": -0.01, "PBEsol": -0.006}, "r2SCAN": {"without_the_guest": {"neighbours_ang": "2 In at 2.160, 2 In at 2.167", "bader_charge_e": -1.55}, "neighbours_ang": "2 In at 2.431, 2 In at 2.450", "move_off_the_site_ang": 0.04, "bader_charge_e": -1.1, "gap_on_a_mesh_that_misses_the_band_edges_eV": 1.31}}, {"height_ang": -5.15, "segregation_energy_eV": {"r2SCAN": 0.002}, "r2SCAN": {"without_the_guest": {"neighbours_ang": "3 In at 2.160, 1 In at 2.171", "bader_charge_e": -1.55}, "neighbours_ang": "2 In at 2.431, 1 In at 2.440, 1 In at 2.452", "move_off_the_site_ang": 0.03, "bader_charge_e": -1.1, "gap_on_a_mesh_that_misses_the_band_edges_eV": 1.32}}, {"height_ang": -7.2, "segregation_energy_eV": {"r2SCAN": -0.001}, "r2SCAN": {"without_the_guest": {"neighbours_ang": "3 In at 2.162, 1 In at 2.170", "bader_charge_e": -1.55}, "neighbours_ang": "2 In at 2.431, 1 In at 2.439, 1 In at 2.452", "move_off_the_site_ang": 0.03, "bader_charge_e": -1.1, "gap_on_a_mesh_that_misses_the_band_edges_eV": 1.32}}, {"height_ang": -8.22, "role": "the reference", "stands_at_eV": 0.0, "r2SCAN": {"without_the_guest": {"neighbours_ang": "3 In at 2.161, 1 In at 2.171", "bader_charge_e": -1.55}, "neighbours_ang": "2 In at 2.432, 1 In at 2.439, 1 In at 2.452", "move_off_the_site_ang": 0.03, "bader_charge_e": -1.1, "gap_on_a_mesh_that_misses_the_band_edges_eV": 1.32}}], "relaxation_volume_at_the_reference_from_the_cell's_pressure_r2SCAN_ang3": 15.9, "clean_fault_r2SCAN": {"energy_mJ_per_m2": 209, "expansion_along_the_normal_ang": 0.058, "volume_for_each_site_ang3": 15.64}, "perfect_crystal_r2SCAN": {"space_group": "P6_3mc (186)", "unstrained_cell_to_which_the_indices_refer": {"a_ang": 3.548, "b_ang": 3.548, "c_ang": 5.722, "alpha": 90.0, "beta": 90.0, "gamma": 120.0}, "bulk_modulus_at_fixed_shape_and_sites_GPa": 140, "unstrained_gap_eV": 0.08}, "structures_r2SCAN": {"about": "The atoms are those nearest the guest, in Å from it, with z along the fault's normal.", "cell_ang": [[10.643, 0.0, 0.0], [0.0, 11.444, 0.0], [0.0, 0.0, 36.984]], "at_a_height_of_-1.08_ang": ["P 0.000 0.000 0.000", "In -2.009 -0.603 -1.200", "In 2.009 -0.603 -1.200", "In 0.000 0.277 2.421", "In 0.000 2.522 -0.001", "In 0.000 -3.255 -0.071", "N 0.000 2.469 2.183", "N -1.826 -2.753 -1.118", "N 1.826 -2.753 -1.118", "N 3.598 0.200 -0.045", "N -3.598 0.200 -0.045", "N -1.817 0.185 -3.188", "N 1.817 0.185 -3.188", "N -1.821 -0.483 3.226", "N 1.821 -0.483 3.226", "N -1.779 3.111 -1.057", "N 1.779 3.111 -1.057", "N 0.000 -3.323 2.101"], "at_the_reference": ["P 0.000 0.000 0.000", "In 1.970 -0.805 1.177", "In -1.970 -0.805 1.177", "In 0.000 -0.806 -2.302", "In 0.001 2.452 0.017", "In 0.000 -3.514 0.015", "N -3.593 -0.013 0.018", "N 3.593 -0.013 0.018", "N 0.001 2.937 -2.084", "N -1.811 2.939 1.072", "N 1.813 2.939 1.072", "N 0.000 -2.959 -2.090", "N 1.813 -2.959 1.077", "N -1.812 -2.959 1.077", "N 1.812 -0.019 -3.150", "N -1.811 -0.019 -3.150", "N 1.818 -0.017 3.173", "N -1.818 -0.017 3.173"]}, "run_times": ["r²SCAN relaxation of the perfect crystal, in the DFT code (4 atoms): 14 s on 8 vCPUs (AMD EPYC).", "a search of a boundary's structures on the learned potential PET-MAD (48 atoms): 53 s on 16 vCPUs (AMD EPYC).", "r²SCAN relaxation of a fault, with single points of it and of the perfect crystal, in the DFT code (48 atoms): 321 s on 16 vCPUs (AMD EPYC).", "a search of a guest's sites and forms on the learned potential PET-MAD (288 atoms): 159 s on 16 vCPUs (Intel Xeon).", "r²SCAN runs of the wide cell without a guest, in the DFT code, 2 runs (288 atoms): 21 to 540 s each on 16 vCPUs (AMD EPYC, Intel Xeon).", "r²SCAN relaxation and single point of a guest at one site, in the DFT code (288 atoms): 31 s on one H100.", "r²SCAN relaxation and single point of a guest at one site, in the DFT code, 5 runs (288 atoms): 490 to 1,276 s each on 32 vCPUs (AMD EPYC, Intel Xeon).", "HSE06 single points on r²SCAN's structures, in the DFT code (288 atoms): 193 s on one H100.", "PBEsol search for the perfect crystal's volume, in the DFT code (4 atoms): 5 s on 8 vCPUs (AMD EPYC).", "PBEsol single points on r²SCAN's structures, in the DFT code, 4 runs (288 atoms): 16 s each on one H100."]}